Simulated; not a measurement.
{"formula": "RaEuTa2O7", "space_group": "Immm", "property": "orbital make-up of the electronic states", "method": {"name": "r²SCAN, with Löwdin's projections of the states", "program": "our DFT code", "known_error": "In our tests on 61 crystals, our DFT code and VASP agreed within 0.05 eV on a centre and 1 point on a share nine times in ten, but another choice of orbitals often changes a share by 10 to 60% of itself, and typically moves a centre by 0.1 eV, or by 0.3 for an early metal's d and 0.7 for a metal's p."}, "notes": ["Our DFT code projects the states on free atoms' orbitals, made orthogonal by Löwdin's method, and our own script averages over energy, so counts and shares are approximate.", "A shell's centre is the mean energy of the middle 80% of its filled states, over all its element's atoms, and its marks are the means around their 10% and 90% points. Its count includes its share of the bonds, so a formally empty shell has one too.", "What a shell has below the lowest energy that is counted, as in the 2s bands of N, O and F, is left out, so its count can be short.", "Energies are from the Fermi level, and states are counted down to −12 eV. A shell may have gaps between its marks, so its centre is a mean and needn't be a level. Weight in a distant band can pull a mark far out, and the centre too.", "Densities of states are of both spins, and are converged to about 5%, except beside narrow peaks and in dips. Those at the Fermi level are averaged over about 0.1 eV, so beside a steep edge they take in its tail.", "Most metals' empty p shells aren't projected on, so their neighbours' counts and shares take in part of that weight.", "The empty d shell of Ra is projected on for the shares, and not for the counts.", "The d shells of Ra and Eu are wide enough to take in part of the neighbours' states, so their weight in the filled states and at the Fermi level can be too high.", "These states are calculated without spin–orbit coupling, which would split Eu 4f and Ta 5d.", "The remaining notes are on the crystal's structure and ground state.", "Nearly all the compounds of Ra from which the hull is built are copies of like elements' compounds, so a missing competing phase is likelier than usual.", "r²SCAN can make the volume of a compound of divalent Eu 5% too small.", "r²SCAN can choose the wrong magnetic order in a metal."], "caution": "Some of these results are doubtful; see the notes after them.", "values": {"filled_shells": {"Eu 5d": {"electrons_per_atom": 0.8, "centre_eV": -5.9, "lower_mark_eV": -7.7, "upper_mark_eV": -4.1}, "Eu 4f": {"electrons_per_atom": 6.8, "centre_eV": -0.24, "lower_mark_eV": -0.4, "upper_mark_eV": -0.1}, "Ta 5d": {"electrons_per_atom": 2.4, "centre_eV": -6.71, "lower_mark_eV": -8.2, "upper_mark_eV": -4.3}, "O 2p": {"electrons_per_atom": 4.9, "centre_eV": -5.4, "lower_mark_eV": -7.7, "upper_mark_eV": -3.9}}, "states_at_the_fermi_level_per_eV_per_atom": 0.27, "mean_states_per_eV_per_atom_in_ranges_from_the_fermi_level": {"−1.5 to 0 eV": 0.42, "−0.3 to 0 eV": 1.63, "0 to 0.3 eV": 0.083, "0 to 1.5 eV": 0.17}, "shares_at_the_fermi_level_percent": {"Eu 4f": 92, "Ta 5d": 5, "O 2p": 2}, "states_at_the_fermi_level_per_eV_per_atom_of_its_element": {"Ra 6d": 0.001, "Eu 5d": 0.009, "Eu 4f": 2.77, "Ta 5d": 0.075, "O 2p": 0.01}}, "structure": {"cell": {"a": 4.002, "b": 7.86, "c": 20.651}, "sites": [["Ra", "4i", 0, 0, 0.2383], ["Eu", "2a", 0, 0, 0], ["Eu", "2d", 0.5, 0, 0.5], ["Ta", "8l", 0, 0.2512, 0.3998], ["O", "4h", 0, 0.2069, 0.5], ["O", "4i", 0, 0, 0.3904], ["O", "4j", 0.5, 0, 0.0757], ["O", "8l", 0, 0.2475, 0.0884], ["O", "8l", 0, 0.2953, 0.3112]], "relaxed_in": "r²SCAN", "starting_structure": "a guess, made by putting other elements into another crystal's structure, with its cell estimated from like compounds, by learned potentials and a fit to DFT's volumes"}, "ground_state": {"method": "r²SCAN", "program": "our DFT code", "energy_above_hull_meV_per_atom": 0, "magnetic_order": "antiferromagnetic", "kind_of_order_is_decided_in_this_method": false}, "notes_on_the_results": {"notes": ["Averaged over about 0.1 eV, the curve that gives the ranges' means has 0.614 at its own Fermi level, so the figures at the Fermi level depend much on how the states are smeared and sampled.", "Within 1.5 eV of the Fermi level the density of states, per eV and atom and averaged over about 0.1 eV, is highest (1.68) at −0.25 eV. It stays above half of that from −0.42 to −0.03 eV. Unaveraged, it is under 0.002, as in a gap or a very light band, from about −3.30 to −0.55 eV.", "The remaining notes are on the crystal's structure and ground state.", "The magnetic order is undecided, since the lowest states are too close to rank with confidence.", "r²SCAN puts europium's filled 4f states too high, which often closes a gap. In that functional the crystal's electrons nearly fill whole bands, so the real one may well be a semiconductor."]}, "run_times": {"this_property": ["Our DFT code, r²SCAN single point with density of states, with its SCF unconverged, 2 runs (44 atoms, 5×5×5 k-mesh, 9×9×9 k-mesh for the density of states, spin-polarised): 15 to 19 min each on 16 vCPUs (Intel Xeon).", "Our DFT code, r²SCAN single point with density of states, 2 runs (44 atoms, 5×5×5 k-mesh, 9×9×9 k-mesh for the density of states, spin-polarised): 35 to 42 min each on 32 vCPUs (Intel Xeon).", "Together these used 50 vCPU-hours.", "Of these, the runs added for the analysis of the shells (methods run: r²SCAN) used 23 vCPU-hours.", "Of these, the runs added for the analysis of the Fermi level (methods run: r²SCAN) used 27 vCPU-hours.", "A calculation may also rest on runs that weren't added for it."]}}